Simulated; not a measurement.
{"title": "Ordered monolayers of R–NH₂ (R = phenyl) on bare Pt(111)", "method": "Plane-wave PAW DFT in VASP 6.6.1, at 0 K with no vibrations. rev-vdW-DF2 relaxed the structures, and r²SCAN+rVV10, optB88-vdW and BEEF-vdW are single points on those. The three vdW-DFs use VASP's recommended PAW datasets at 500 eV, and r²SCAN+rVV10 harder ones at 600 eV. The single points have real-space projectors, a dipole correction and on a metal a finer mesh of k-points than the relaxations. Smearing is Gaussian, of 0.15 eV on a metal and otherwise 0.03, and energies are extrapolated to none. At each density, rigid molecules with extended chains were packed from random starts, the learned potential PET-MAD-S with D3 relaxed and varied the best of those, and DFT relaxed the lowest few. The free molecule is the lowest of up to four conformers, with its chain extended. Further searches started with a ring lying flat on the face, and at each density also with an upright molecule beside it. That one was free to leave the face.", "known_errors": "This kind of calculation missed our marks against measured monolayers, each of which was compared at its measured density, or else at the one with the lowest energy per molecule. For 33 layers the change of work function was off by 0.5 to 0.6 eV (69 to 87%, by the functional), mostly too negative, which is about as poor as guessing one value. Only 8 of those were measured from a clean face, and there rev-vdW-DF2 was off by 0.4 eV (56%). The tilts of 22 were off by 23° (109%), mostly too large. The thicknesses of 13 were off by 18%, and the densities of 18 by 19%, both mostly too small. The energies are unchecked. A second, harder search of 55 random layers found a packing over 0.1 eV lower for 3 of them, by up to 0.3 eV (16%). It moved their changes of work function, which depend strongly on the packing, by about 0.14 eV (12%) on average, and by up to 1.6 eV. Finer k-points moved 16 layers' energies by at most 0.02 eV (0.3% on average). The layer is a perfect crystal with at most three molecules in its cell, on a flat face. So small a cell can space the heads unevenly, which overstates a layer's crowding. A real layer has disordered chains, domains and pinholes, and may rebuild the face, as thiolates do on Cu, Ag and Au by binding adatoms. The search started from the stated form of the head, with acidic protons free to move, so another form may be lower. No barrier to forming the layer, or to its falling apart, was calculated. The energies leave out the entropy that a gas loses on binding, and any solvent, so they don't by themselves say which density forms. ", "face": {"name": "bare Pt(111)", "made": "The slab was cut from the bulk crystal, with 4 atomic layers. The lowest 2 are held at the bulk's places. It keeps the lattice constants of r²SCAN+rVV10, and was relaxed again in each layer's own cell."}, "molecule": {"formula": "C₆H₇N", "smiles": "Nc1ccccc1", "R": "phenyl"}, "equation": "R–NH₂ → RNH₂*", "notation": "* marks what is on the face, and a negative energy is downhill from the clean face and the gas. A tilt is from the face's normal, and the thickness runs from the clean face's highest atom to each molecule's highest, both other than H, and is averaged over the cell's molecules. The change of work function is that of the vacuum level over the face, against that under the slab.", "layers": [{"molecules_per_nm²": 5.0, "area_per_molecule_Å²": 20.0, "molecules_in_the_cell": 2, "k_points": "5×9", "energy_of_the_equation_per_molecule_eV": {"rev-vdW-DF2": -1.05, "r²SCAN+rVV10": -1.2, "optB88-vdW": -1.19, "BEEF-vdW": -0.53}, "energy_per_area_in_rev-vdW-DF2_eV_per_nm²": -5.2, "change_of_work_function_eV": {"rev-vdW-DF2": -2.11, "r²SCAN+rVV10": -2.12, "optB88-vdW": -2.09, "BEEF-vdW": -2.0}, "work_function_of_the_clean_slab_eV": {"rev-vdW-DF2": 5.96, "r²SCAN+rVV10": 5.83, "optB88-vdW": 5.98, "BEEF-vdW": 5.92}, "tilt_of_each_tail_degrees": [55, 30], "thickness_Å": 6.0, "each_molecule's_bonds_to_the_face_Å": ["N–Pt 2.17", "none"], "packings_relaxed_with_the_potential": 80, "DFT's_other_packings_above_it_eV_per_molecule": [0.09, 0.11, 0.17], "notes_on_the_results": {"doubts": ["Not every molecule has a bond to the face, going by distances."]}}, {"molecules_per_nm²": 4.28, "area_per_molecule_Å²": 23.4, "molecules_in_the_cell": 2, "k_points": "7×7", "energy_of_the_equation_per_molecule_eV": {"rev-vdW-DF2": -1.25, "r²SCAN+rVV10": -1.43, "BEEF-vdW": -0.56}, "energy_per_area_in_rev-vdW-DF2_eV_per_nm²": -5.3, "change_of_work_function_eV": {"rev-vdW-DF2": -2.85, "r²SCAN+rVV10": -2.89, "BEEF-vdW": -2.72}, "work_function_of_the_clean_slab_eV": {"rev-vdW-DF2": 5.98, "r²SCAN+rVV10": 5.83, "optB88-vdW": 5.99, "BEEF-vdW": 5.91}, "tilt_of_each_tail_degrees": [94, 79], "thickness_Å": 4.5, "each_molecule's_bonds_to_the_face_Å": ["C–Pt 2.15, C–Pt 2.15, C–Pt 2.18, C–Pt 2.18, C–Pt 2.21, C–Pt 2.43", "none"], "packings_relaxed_with_the_potential": 80, "DFT's_other_packings_above_it_eV_per_molecule": [0.06, 0.17, 0.27], "doubts": ["Some of these results are doubtful; see the notes after them."], "notes_on_the_results": {"doubts": ["Not every molecule has a bond to the face, going by distances.", "A ring has leant over, and binds the metal through its own carbons, so its values are unlike an upright layer's, which in BEEF-vdW is often the lower."]}}, {"molecules_per_nm²": 3.75, "area_per_molecule_Å²": 26.7, "molecules_in_the_cell": 2, "k_points": "6×6", "energy_of_the_equation_per_molecule_eV": {"rev-vdW-DF2": -1.44, "r²SCAN+rVV10": -1.66, "optB88-vdW": -1.41, "BEEF-vdW": -0.67}, "energy_per_area_in_rev-vdW-DF2_eV_per_nm²": -5.4, "change_of_work_function_eV": {"rev-vdW-DF2": -2.54, "r²SCAN+rVV10": -2.58, "optB88-vdW": -2.53, "BEEF-vdW": -2.42}, "work_function_of_the_clean_slab_eV": {"rev-vdW-DF2": 6.0, "r²SCAN+rVV10": 5.84, "optB88-vdW": 6.01, "BEEF-vdW": 5.93}, "tilt_of_each_tail_degrees": [98, 46], "thickness_Å": 4.7, "each_molecule's_bonds_to_the_face_Å": ["C–Pt 2.13, C–Pt 2.15, C–Pt 2.16, C–Pt 2.19, C–Pt 2.20", "none"], "packings_relaxed_with_the_potential": 58, "doubts": ["Some of these results are doubtful; see the notes after them."], "notes_on_the_results": {"doubts": ["Not every molecule has a bond to the face, going by distances.", "A ring has leant over, and binds the metal through its own carbons, so its values are unlike an upright layer's, which in BEEF-vdW is often the lower."]}}], "between_the_densities": {"molecules_per_nm²_with_the_lowest_energy_per_molecule": {"rev-vdW-DF2": 3.75, "r²SCAN+rVV10": 3.75, "optB88-vdW": 3.75, "BEEF-vdW": 3.75}, "one_density_is_within_0.05_eV_of_the_lowest_in_every_method": true, "energy_of_each_added_molecule_eV": {"from 3.75 to 4.28 per nm²": {"rev-vdW-DF2": 0.1, "r²SCAN+rVV10": 0.2, "optB88-vdW": 0.2, "BEEF-vdW": 0.2}, "from 4.28 to 5.00 per nm²": {"rev-vdW-DF2": 0.1, "r²SCAN+rVV10": 0.2, "optB88-vdW": -1.0, "BEEF-vdW": -0.3}}, "note": "An added molecule's energy is a small difference between two layers, which magnifies their errors several times."}, "structure_of_one_layer": {"molecules_per_nm²": 3.75, "cell_Å": [[-6.939, -2.404, 0.0], [1.388, -7.211, 0.0], [0.0, 0.0, 30.0]], "atoms_Å": ["Pt 0.00 -3.21 1.00 held", "Pt -5.55 -6.41 3.27 held", "Pt -4.17 -7.18 5.55", "Pt -2.82 -7.97 7.80", "Pt -1.39 -0.80 1.00 held", "Pt 0.00 -1.60 3.27 held", "Pt -5.58 -4.84 5.64", "Pt -4.16 -5.58 8.07", "Pt -4.16 -5.61 1.00 held", "Pt -2.78 -6.41 3.27 held", "Pt -1.39 -7.19 5.54", "Pt -1.38 -0.76 7.80", "Pt -5.55 -3.21 1.00 held", "Pt -4.16 -4.01 3.27 held", "Pt -2.80 -4.80 5.60", "Pt -1.35 -5.63 7.90", "Pt -5.55 -8.01 1.00 held", "Pt -4.16 -8.81 3.27 held", "Pt -4.16 -2.42 5.55", "Pt -2.85 -3.10 7.95", "Pt -2.78 -3.21 1.00 held", "Pt -1.39 -4.01 3.27 held", "Pt -0.02 -4.80 5.55", "Pt -5.54 -8.00 7.81", "Pt -2.78 -8.01 1.00 held", "Pt -2.78 -1.60 3.27 held", "Pt -1.40 -2.42 5.58", "Pt -0.03 -3.21 8.04", "Pt -1.39 -5.61 1.00 held", "Pt 0.00 -6.41 3.27 held", "Pt 0.01 0.00 5.50", "Pt -5.62 -3.18 7.85", "N -2.30 -6.91 11.09", "C -2.31 -5.78 10.38", "C -3.57 -5.08 10.09", "C -3.39 -3.61 10.02", "C -2.11 -2.97 10.01", "C -0.85 -3.73 9.96", "C -1.05 -5.21 9.96", "H -1.39 -7.34 11.31", "H -3.15 -7.48 11.23", "H -4.41 -5.37 10.74", "H -4.25 -3.01 10.33", "H -2.05 -1.92 10.30", "H -0.07 -3.37 10.65", "H -0.19 -5.78 10.31", "N -4.84 -8.29 11.06", "C -5.58 -8.99 12.03", "C -6.21 -8.30 13.09", "C -6.93 -9.01 14.05", "C -7.04 -10.40 13.98", "C -6.42 -11.08 12.93", "C -5.70 -10.38 11.95", "H -4.74 -8.78 10.15", "H -5.22 -7.36 10.85", "H -6.12 -7.21 13.15", "H -7.41 -8.46 14.86", "H -7.61 -10.94 14.73", "H -6.52 -12.17 12.85", "H -5.24 -10.90 11.11"]}, "run_times": ["rev-vdW-DF2 relaxation of a molecule in VASP, with the learned potential PET-MAD-S choosing the steps (14 atoms): 173 s on 32 vCPUs (AMD EPYC).", "single points of a molecule in VASP, in rev-vdW-DF2, optB88-vdW, BEEF-vdW (14 atoms): 214 s on 32 vCPUs (AMD EPYC).", "single points of a molecule in VASP, in r²SCAN+rVV10 (14 atoms): 139 s on 32 vCPUs (AMD EPYC).", "search over packings with the learned potential PET-MAD-S and D3, 7 runs (52 to 60 atoms): 201 to 473 s each on 32 vCPUs (AMD EPYC, Intel Xeon).", "rev-vdW-DF2 relaxation in VASP, with the learned potential PET-MAD-S choosing the steps, 9 runs (52 to 60 atoms): 833 to 3,837 s each on 32 vCPUs (AMD EPYC, Intel Xeon).", "rev-vdW-DF2 relaxation in VASP, with the learned potential PET-MAD-S choosing the steps, 13 runs (16 to 32 atoms): 722 to 4,618 s each on 16 vCPUs (AMD EPYC, Intel Xeon).", "single points in VASP, in rev-vdW-DF2, optB88-vdW, BEEF-vdW, 5 runs (52 to 60 atoms): 1,432 to 2,203 s each on 32 vCPUs (AMD EPYC, Intel Xeon).", "single points in VASP, in rev-vdW-DF2, optB88-vdW, BEEF-vdW, 7 runs (16 to 32 atoms): 1,152 to 3,346 s each on 16 vCPUs (AMD EPYC, Intel Xeon).", "single points in VASP, in r²SCAN+rVV10, 6 runs (24 to 60 atoms): 2,344 to 6,131 s each on 32 vCPUs (AMD EPYC, Intel Xeon).", "single points in VASP, in rev-vdW-DF2, with spin, 3 runs (52 to 60 atoms): 555 to 1,171 s each on 32 vCPUs (AMD EPYC, Intel Xeon).", "search over packings with the learned potential PET-MAD-S and D3, 2 runs (30 atoms): 114 to 195 s each on 16 vCPUs (AMD EPYC)."]}